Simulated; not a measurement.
{"material": "amorphous Si₆₅Al₂₉Ti₆ oxide", "family": "silicate, aluminate and oxynitride glasses", "design": {"Al": 29, "Mg": 0, "Sr": 0, "La": 0, "Y": 0, "Sc": 0, "Ta": 0, "Ti": 6, "nitrogen": 0}, "nominal_atomic_percent": {"Si": 22.77, "Al": 10.16, "Ti": 2.1, "O": 64.97}, "method": "One small cell of this glass, which a learned potential quenched from the melt. r²SCAN in the DFT code relaxed the atoms without spin, in a cell whose volume the potential had set, and HSE06 was run on the result. A gap lies between a cell's highest filled and lowest empty levels at Γ, so tail and defect states count. The formation energy is from the elements' crystals and O₂ and N₂ molecules, with no correction. The quench is many orders of magnitude faster than any real melt's, and the glass has no hydrogen or pores, so a deposited film may be denser or lighter. This composition may crystallise or unmix when it is really melted.", "check_against_measurements": "None of these values has been checked against measurements.", "atoms_in_the_cell": {"Al": 8, "O": 52, "Si": 18, "Ti": 2}, "shows_crystalline_order": false, "formation_energy_ev_per_atom": -2.955, "r2scan_gap_ev": 3.558, "hse06_gap_ev": 4.957, "relaxation": {"converged": true, "steps": 11, "energy_change_ev": -0.135, "largest_force_left_ev_per_angstrom": 0.017}, "structure_from_the_learned_potential": {"cubic_cell_side_angstrom": 10.5, "positions_angstrom": {"Al": [[4.087, 1.781, 5.562], [5.986, 10.077, 5.137], [3.387, 6.707, 2.542], [2.942, 4.011, 0.781], [2.089, 5.526, 7.49], [7.105, 6.055, 6.693], [0.347, 3.273, 8.917], [6.141, 8.23, 8.972]], "O": [[3.255, 5.945, 0.907], [0.087, 9.125, 2.875], [5.115, 9.652, 8.622], [1.834, 3.071, 10.198], [2.304, 4.025, 2.373], [5.921, 1.248, 4.598], [4.598, 7.892, 2.377], [0.75, 6.526, 7.142], [5.306, 7.003, 10.136], [6.881, 3.507, 5.349], [8.39, 2.0, 3.975], [3.937, 2.878, 4.189], [9.41, 0.079, 5.454], [9.327, 4.038, 9.163], [6.845, 0.998, 10.133], [1.885, 7.325, 2.941], [1.672, 4.072, 4.918], [0.443, 1.545, 8.921], [3.953, 7.77, 5.423], [1.822, 9.169, 4.9], [2.931, 5.857, 8.979], [8.761, 5.914, 6.252], [7.081, 9.916, 6.518], [7.332, 2.018, 7.573], [7.659, 5.926, 10.069], [4.222, 10.338, 5.547], [8.762, 0.063, 1.236], [6.933, 4.49, 7.856], [7.061, 7.504, 1.704], [6.619, 7.329, 7.677], [1.221, 0.629, 0.846], [10.482, 7.231, 4.72], [9.412, 8.359, 6.792], [4.94, 2.614, 6.88], [5.932, 5.209, 1.52], [0.206, 1.274, 3.445], [2.93, 0.518, 9.397], [2.408, 1.797, 6.146], [5.88, 5.917, 5.476], [10.32, 2.489, 5.819], [3.445, 5.405, 6.457], [6.449, 8.886, 4.012], [4.481, 3.247, 0.675], [1.28, 3.875, 7.509], [3.172, 8.368, 9.873], [7.345, 9.06, 9.913], [2.792, 9.201, 7.413], [6.461, 2.935, 2.568], [8.829, 10.489, 8.149], [6.18, 9.921, 1.646], [3.749, 5.545, 3.904], [7.006, 3.483, 10.408]], "Si": [[7.795, 4.432, 9.368], [8.754, 9.792, 6.682], [3.483, 9.614, 8.826], [3.598, 6.813, 10.047], [3.133, 9.118, 5.831], [9.716, 1.48, 4.71], [6.437, 3.15, 6.883], [6.557, 6.398, 0.668], [0.953, 8.185, 3.883], [1.65, 1.358, 9.965], [7.325, 10.241, 0.556], [2.895, 4.025, 3.848], [1.345, 2.977, 6.083], [5.957, 3.597, 1.171], [6.862, 2.472, 4.069], [6.042, 8.546, 2.512], [9.988, 6.938, 6.249], [4.329, 6.176, 5.404]], "Ti": [[10.409, 0.175, 2.024], [7.101, 0.452, 8.426]]}}, "structure_relaxed_by_dft": {"cubic_cell_side_angstrom": 10.5, "positions_angstrom": {"Al": [[4.107, 1.756, 5.596], [5.978, 10.063, 5.136], [3.366, 6.679, 2.555], [2.944, 4.002, 0.795], [2.136, 5.554, 7.419], [7.117, 6.086, 6.654], [0.337, 3.299, 8.885], [6.141, 8.231, 8.956]], "O": [[3.226, 5.938, 0.896], [0.234, 9.117, 2.748], [5.098, 9.655, 8.647], [1.824, 3.104, 10.179], [2.35, 4.004, 2.398], [5.906, 1.236, 4.603], [4.547, 7.897, 2.375], [0.849, 6.588, 6.971], [5.282, 7.012, 10.124], [6.825, 3.514, 5.349], [8.358, 1.974, 4.031], [3.98, 2.902, 4.261], [9.428, 0.052, 5.482], [9.323, 4.075, 9.157], [6.906, 0.94, 10.112], [1.852, 7.187, 3.06], [1.694, 4.076, 4.925], [0.458, 1.577, 8.866], [3.945, 7.746, 5.464], [1.82, 9.149, 4.907], [2.905, 5.898, 8.953], [8.794, 5.92, 6.302], [7.077, 9.947, 6.524], [7.495, 2.108, 7.578], [7.628, 5.927, 10.054], [4.218, 10.316, 5.568], [8.748, 0.007, 1.263], [6.906, 4.516, 7.843], [7.032, 7.493, 1.728], [6.548, 7.334, 7.632], [1.188, 0.715, 0.824], [10.314, 7.389, 4.684], [9.375, 8.35, 6.896], [5.026, 2.458, 6.966], [5.92, 5.204, 1.5], [0.177, 1.247, 3.449], [2.908, 0.531, 9.382], [2.431, 1.821, 6.182], [5.936, 5.971, 5.392], [10.34, 2.47, 5.817], [3.555, 5.343, 6.469], [6.413, 8.863, 4.012], [4.481, 3.226, 0.69], [1.277, 3.916, 7.492], [3.143, 8.382, 9.893], [7.35, 8.97, 9.94], [2.777, 9.19, 7.426], [6.464, 2.927, 2.566], [8.769, 10.482, 8.186], [6.163, 9.909, 1.632], [3.779, 5.536, 3.913], [7.006, 3.484, 10.413]], "Si": [[7.781, 4.441, 9.361], [8.738, 9.782, 6.713], [3.47, 9.615, 8.836], [3.57, 6.825, 10.044], [3.126, 9.094, 5.844], [9.709, 1.457, 4.726], [6.467, 3.144, 6.893], [6.54, 6.41, 0.659], [0.946, 8.192, 3.876], [1.637, 1.384, 9.935], [7.336, 10.169, 0.542], [2.931, 4.024, 3.876], [1.356, 2.981, 6.081], [5.957, 3.597, 1.174], [6.833, 2.466, 4.079], [6.008, 8.539, 2.506], [9.985, 6.989, 6.225], [4.375, 6.175, 5.402]], "Ti": [[10.408, 0.181, 2.003], [7.082, 0.542, 8.37]]}}, "run_times": ["a learned potential's quench at 7 K/ps in LAMMPS, 4 melts to a run, 4 runs (397 to 402 atoms): 3,678 to 3,863 s each on 4 vCPUs (AMD EPYC).", "a learned potential's quench of 6 small cells in LAMMPS (80 atoms): 198 s on 4 vCPUs (AMD EPYC).", "r²SCAN relaxation, 6 runs (80 atoms): 28 to 82 s each on 16 vCPUs (AMD EPYC, Intel Xeon).", "r²SCAN single point, 6 runs (80 atoms): 6 to 51 s each on 16 vCPUs (AMD EPYC, Intel Xeon).", "HSE06 single point, 6 runs (80 atoms): 12 to 36 s each on 16 vCPUs (AMD EPYC, Intel Xeon)."]}